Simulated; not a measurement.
{"series": "Single impacts of Ar on α-cristobalite SiO₂(101) with 4.9 single silanols per nm², after adding 4.9 HCl per nm², along the normal, aimed at point 1 of an evenly scattered sequence", "what_changes": "the impact's energy", "about": "These values are gathered from the members' own records, and the series may have further members that aren't given here. A pair of members is compared in the methods that have both. The methods disagree on it if two put it in opposite orders, each by more than any stated margin, and it's otherwise too close to tell if one is within that margin. Signs are counted likewise. A percentage is null where the mean size is within the margin. Agreement between methods doesn't show that they're right.", "quantities": [{"quantity": "the share of its energy that the projectile takes away, in %", "methods_and_checks": ["Each value is from one trajectory of a neutral atom into a slab at rest, by Born–Oppenheimer dynamics in VASP in the functional that is named. It hasn't been checked against measurements. The periodic cells are small, which can change what leaves and the damage. Such cells were tested against much larger ones with Ar, on a learned potential. Where either cell lost an atom off its top, both lost as many in about 70%. The counts of broken bonds differed by 28% of their mean. Bonds are judged by distance."], "members": [{"member": "25 eV", "note": "In r²SCAN: The Ar is reflected, and keeps 2.81 eV (11.2% of its energy). Nothing else leaves within 549 fs. Once relaxed, the slab's remaining atoms are within 0.5 Å of their places, and no bond between them is broken or new. Its own record lists a doubt.", "r²SCAN": 11.2}, {"member": "50 eV", "note": "In r²SCAN: The Ar is reflected, and keeps 2.58 eV (5.2% of its energy). Nothing else leaves within 529 fs. No bond is left broken or new. Its own record lists a doubt.", "r²SCAN": 5.2}]}, {"quantity": "the projectile's greatest depth beneath the host's highest atom, in Å", "methods_and_checks": ["Each value is from one trajectory of a neutral atom into a slab at rest, by Born–Oppenheimer dynamics in VASP in the functional that is named. It hasn't been checked against measurements."], "members": [{"member": "25 eV", "note": "Its own record lists a doubt.", "r²SCAN": 1.7}, {"member": "50 eV", "note": "Its own record lists a doubt.", "r²SCAN": 2.13}]}, {"quantity": "the greatest kinetic energy of any of the slab's atoms, in eV", "methods_and_checks": ["Each value is from one trajectory of a neutral atom into a slab at rest, by Born–Oppenheimer dynamics in VASP in the functional that is named. It hasn't been checked against measurements."], "members": [{"member": "25 eV", "note": "Its own record lists a doubt.", "r²SCAN": 2.59}, {"member": "50 eV", "note": "Its own record lists a doubt.", "r²SCAN": 9.09}]}, {"quantity": "the potential energy at the step with the greatest force on the projectile, in eV", "methods_and_checks": ["Single points in VASP on structures from one r²SCAN trajectory for each member, counted from the slab at rest and the projectile far away. All the methods share those structures, and what an impact leaves is partly chance, so their agreement doesn't make a jump between members a trend. No such energy has been checked against a measurement."], "members": [{"member": "25 eV", "note": "Its own record lists a doubt.", "r²SCAN": 14.03, "r²SCAN+rVV10": 13.82, "PBEsol": 13.27, "RPBE": 14.83}, {"member": "50 eV", "note": "Its own record lists a doubt.", "r²SCAN": 25.08, "r²SCAN+rVV10": 24.89, "PBEsol": 24.05, "RPBE": 25.91}], "agreement": {"margin": 0.2, "all methods": {"on_each_member's_sign": {"agree": 2, "disagree": 0}, "on_each_pair's_order": {"agree": 1, "disagree": 0}}, "r²SCAN+rVV10 against r²SCAN": {"on_each_member's_sign": {"agree": 2, "disagree": 0}, "on_each_pair's_order": {"agree": 1, "disagree": 0}, "mean_difference": -0.2, "mean_absolute_difference_as_percent_of_the_mean_size": 1.0, "mean_absolute_difference_in_changes_between_members_as_percent_of_their_mean_size": 0.2}, "PBEsol against r²SCAN": {"on_each_member's_sign": {"agree": 2, "disagree": 0}, "on_each_pair's_order": {"agree": 1, "disagree": 0}, "mean_difference": -0.895, "mean_absolute_difference_as_percent_of_the_mean_size": 4.6, "mean_absolute_difference_in_changes_between_members_as_percent_of_their_mean_size": 2.4}, "RPBE against r²SCAN": {"on_each_member's_sign": {"agree": 2, "disagree": 0}, "on_each_pair's_order": {"agree": 1, "disagree": 0}, "mean_difference": 0.815, "mean_absolute_difference_as_percent_of_the_mean_size": 4.2, "mean_absolute_difference_in_changes_between_members_as_percent_of_their_mean_size": 0.3}}}]}